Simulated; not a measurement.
{"material": "amorphous Al₄₁Mg₃₇Si₂₂ oxide", "family": "silicate, aluminate and oxynitride glasses", "design": {"Al": 41, "Mg": 37, "Sr": 0, "La": 0, "Y": 0, "Sc": 0, "Ta": 0, "Ti": 0, "nitrogen": 0}, "nominal_atomic_percent": {"Al": 16.91, "Mg": 15.26, "Si": 9.07, "O": 58.76}, "method": "One small cell of this glass, which a learned potential quenched from the melt. r²SCAN in the DFT code relaxed the atoms without spin, in a cell whose volume the potential had set, and HSE06 was run on the result. A gap lies between a cell's highest filled and lowest empty levels at Γ, so tail and defect states count. The formation energy is from the elements' crystals and O₂ and N₂ molecules, with no correction. The quench is many orders of magnitude faster than any real melt's, and the glass has no hydrogen or pores, so a deposited film may be denser or lighter. This composition may crystallise or unmix when it is really melted.", "check_against_measurements": "None of these values has been checked against measurements.", "atoms_in_the_cell": {"Al": 14, "Mg": 12, "O": 47, "Si": 7}, "shows_crystalline_order": false, "formation_energy_ev_per_atom": -3.01, "r2scan_gap_ev": 4.515, "hse06_gap_ev": 5.619, "relaxation": {"converged": true, "steps": 4, "energy_change_ev": -0.047, "largest_force_left_ev_per_angstrom": 0.057}, "structure_from_the_learned_potential": {"cubic_cell_side_angstrom": 9.92, "positions_angstrom": {"Al": [[0.636, 7.665, 9.341], [6.49, 2.537, 6.706], [6.898, 9.19, 6.013], [7.142, 1.546, 9.438], [2.301, 9.706, 0.097], [4.006, 9.227, 2.933], [9.131, 9.873, 7.678], [6.544, 8.01, 1.422], [9.597, 2.817, 6.161], [1.304, 5.197, 1.064], [9.749, 8.084, 5.164], [7.948, 9.645, 3.34], [4.635, 1.445, 1.559], [8.184, 5.179, 1.729]], "Mg": [[4.641, 0.881, 5.12], [5.523, 9.287, 8.779], [1.796, 0.183, 7.003], [1.215, 5.038, 5.017], [5.965, 6.867, 3.693], [1.549, 4.385, 8.344], [8.525, 5.256, 6.304], [4.248, 4.972, 4.966], [9.268, 7.743, 1.878], [3.702, 6.877, 9.29], [4.924, 4.082, 9.104], [1.151, 9.812, 2.538]], "O": [[7.568, 0.162, 8.412], [3.485, 8.851, 9.043], [8.892, 7.233, 9.498], [0.363, 1.84, 2.122], [6.869, 8.693, 4.336], [3.194, 1.353, 6.385], [4.333, 5.476, 0.507], [0.075, 1.296, 6.902], [7.452, 5.106, 0.112], [8.314, 3.679, 2.522], [0.657, 8.965, 8.199], [8.717, 2.043, 0.043], [1.474, 8.653, 5.649], [5.831, 8.234, 7.049], [0.829, 3.735, 0.176], [2.798, 6.423, 5.008], [7.915, 3.354, 6.183], [6.326, 7.557, 9.65], [1.022, 8.634, 0.872], [2.688, 3.856, 5.498], [9.58, 8.854, 3.553], [4.952, 5.126, 3.15], [3.149, 0.349, 1.561], [7.321, 6.174, 7.608], [2.493, 4.783, 2.233], [5.002, 3.205, 6.013], [0.32, 4.31, 6.889], [4.066, 8.883, 4.847], [2.378, 8.446, 3.209], [4.873, 0.883, 3.204], [9.823, 5.879, 1.774], [6.284, 0.888, 6.136], [7.393, 6.669, 2.294], [9.614, 6.371, 5.142], [0.163, 3.123, 4.459], [4.694, 5.919, 7.863], [1.685, 6.201, 9.442], [8.622, 8.859, 6.297], [5.73, 0.805, 0.339], [5.045, 8.035, 2.242], [6.291, 2.751, 8.442], [5.886, 6.062, 5.464], [8.256, 1.356, 3.757], [4.459, 3.144, 1.307], [7.793, 9.191, 1.665], [1.386, 1.242, 9.659], [3.254, 3.469, 8.097]], "Si": [[9.175, 2.548, 3.228], [5.81, 6.606, 6.96], [7.511, 6.477, 9.219], [3.448, 2.948, 6.573], [2.689, 7.994, 4.757], [0.322, 2.198, 0.458], [4.088, 4.658, 1.882]]}}, "structure_relaxed_by_dft": {"cubic_cell_side_angstrom": 9.92, "positions_angstrom": {"Al": [[0.642, 7.662, 9.334], [6.479, 2.543, 6.718], [6.895, 9.189, 6.001], [7.143, 1.539, 9.451], [2.317, 9.707, 0.101], [4.014, 9.232, 2.94], [9.123, 9.859, 7.687], [6.544, 8.021, 1.423], [9.584, 2.819, 6.17], [1.306, 5.194, 1.07], [9.743, 8.078, 5.156], [7.942, 9.653, 3.336], [4.632, 1.455, 1.57], [8.19, 5.189, 1.722]], "Mg": [[4.648, 0.881, 5.123], [5.54, 9.286, 8.777], [1.778, 0.187, 6.972], [1.215, 5.039, 5.035], [5.967, 6.858, 3.686], [1.534, 4.378, 8.34], [8.505, 5.249, 6.296], [4.252, 4.958, 4.961], [9.265, 7.752, 1.879], [3.72, 6.872, 9.289], [4.907, 4.067, 9.113], [1.154, 9.811, 2.546]], "O": [[7.561, 0.154, 8.425], [3.497, 8.85, 9.039], [8.899, 7.239, 9.494], [0.362, 1.838, 2.127], [6.877, 8.682, 4.329], [3.194, 1.352, 6.397], [4.348, 5.482, 0.506], [0.057, 1.288, 6.902], [7.459, 5.105, 0.108], [8.314, 3.685, 2.519], [0.669, 8.961, 8.188], [8.726, 2.043, 0.034], [1.475, 8.647, 5.63], [5.818, 8.235, 7.039], [0.833, 3.733, 0.18], [2.805, 6.423, 5.007], [7.904, 3.353, 6.182], [6.327, 7.563, 9.652], [1.026, 8.635, 0.861], [2.681, 3.847, 5.498], [9.576, 8.862, 3.549], [4.951, 5.122, 3.148], [3.154, 0.346, 1.562], [7.314, 6.179, 7.614], [2.502, 4.795, 2.234], [4.992, 3.21, 6.025], [0.305, 4.317, 6.888], [4.072, 8.877, 4.85], [2.389, 8.442, 3.208], [4.879, 0.882, 3.21], [9.828, 5.89, 1.77], [6.287, 0.886, 6.146], [7.402, 6.68, 2.282], [9.604, 6.365, 5.141], [0.146, 3.136, 4.469], [4.68, 5.919, 7.845], [1.693, 6.197, 9.437], [8.619, 8.86, 6.297], [5.728, 0.792, 0.349], [5.052, 8.04, 2.251], [6.287, 2.745, 8.46], [5.897, 6.058, 5.465], [8.246, 1.362, 3.763], [4.467, 3.151, 1.304], [7.796, 9.197, 1.661], [1.398, 1.238, 9.65], [3.24, 3.465, 8.098]], "Si": [[9.173, 2.553, 3.237], [5.804, 6.608, 6.956], [7.51, 6.484, 9.222], [3.447, 2.95, 6.576], [2.7, 7.991, 4.756], [0.33, 2.198, 0.463], [4.091, 4.662, 1.873]]}}, "run_times": ["a learned potential's quench at 7 K/ps in LAMMPS, 4 melts to a run, 4 runs (400 to 403 atoms): 4,160 to 4,257 s each on 4 vCPUs (AMD EPYC).", "a learned potential's quench of 6 small cells in LAMMPS (80 atoms): 305 s on 4 vCPUs (AMD EPYC).", "r²SCAN relaxation, 6 runs (78 to 82 atoms): 10 to 39 s each on 16 vCPUs (AMD EPYC, Intel Xeon).", "r²SCAN single point, 6 runs (78 to 82 atoms): 6 to 11 s each on 16 vCPUs (AMD EPYC, Intel Xeon).", "HSE06 single point, 6 runs (78 to 82 atoms): 19 to 22 s each on 16 vCPUs (AMD EPYC)."]}